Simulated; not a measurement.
{"material": "Pbam Ti₉Se₂(100) on Cmc2₁ Cs₂S₃(110)", "family": "metals on semiconductors and insulators", "design": {"substrate": "Cs2S3", "film": "Ti9Se2", "fit": 1}, "method": "One abrupt interface between two stoichiometric slabs in vacuum, at 0 K, with the film strained to the substrate. Indices are on the axes of each space group's standard setting. Each crystal was relaxed beforehand in r²SCAN+rVV10 in VASP. The learned potential PET-MAD ranked its faces and endings, and with D3 chose the arrangement, and but for magnetic metals and some other magnets set the film's thinning and inner displacements and each slab's far face, which DFT holds as they are. r²SCAN+rVV10 in our DFT code (PAW, 480 eV, dipole correction) relaxed up to 6 Å on each side of the interface, and the same atoms of each slab alone, for up to three pairs of endings. The values are those of the pair with the highest work of separation less the cost of its two cuts, which is the potential's less what the bare slabs gain in DFT. Band edges are those of the unstrained bulk crystals in HSE06, plus any spin–orbit shift from r²SCAN in VASP, lined up by the atoms' potentials in each slab's middle, and followed to the interface along any field there.", "check_against_measurements": {"summary": "The barriers were compared with published measurements on 249 pairs, whatever face was measured and with a pair's two barriers related by its measured gap, and were 0.45 eV off for electrons and 0.53 for holes (root mean square), with the largest misses on wide gaps. Their differences between two substrates under one metal beat predicting none, though for electrons only narrowly without the gaps of over 5 eV, but those between two metals on one substrate didn't: they were 0.44 eV off against 0.38, though 70% of those measured at 0.2 eV or more had the right sign. The works were compared with those of 62 pairs, mostly from liquid drops on ceramics or glass and then raised by 28% (the median by which the solid metals' calculated surface energies exceed their liquids' measured surface tensions), and were 0.76 J/m² too high on average, most of all on nitrides, SiC and diamond, and their differences were worse than predicting none (1.04 against 0.54 J/m²). The dipole is unchecked. Where two metals' barriers were calculated to differ by 0.65 eV or more, the measured difference was typically a third of that, so a ranking of metals is the calculation's, and may not hold in real contacts. The 25 electron barriers that were calculated at 0.6 eV or less, with 1.5 eV or more for holes, were 0.5 eV too low on average. About a fifth of the library was added after this comparison: most of its magnets, ordered alloys and semimetals, every crystal of over 24 atoms, and those with Pr, Nd or a noble gas. Eleven electron barriers with those metals, seven of them Cr's, were then 0.77 eV off, or 0.43 without Cr on BN, which was 2.2 eV too low. Three more were stopped unfinished.", "properties": {"electron barrier": {"bar": "missed, with an error in a change of substrate of 0.63 eV, against a bar of 0.40 and 1.31 for predicting no change", "least_change_taken_as_resolved": "0.65 eV"}, "hole barrier": {"bar": "missed, with an error in a change of substrate of 0.80 eV, against a bar of 0.40 and 1.71 for predicting no change", "least_change_taken_as_resolved": "0.8 eV"}}, "failed": {"a barrier's change between two metals on one substrate": "an error of 0.44 eV, against a bar of 0.40 and 0.38 for predicting no change", "work of separation": "an error in a change of 1.04 J/m², against a bar of 0.45 and 0.54 for predicting no change"}}, "known_limit": "Against measurements of liquid metals on crystals with a gap, this method's works of separation did worse than predicting no change. They are those of ideal, clean faces, and can be many times the measured ones, above all on diamond, SiC and nitrides.", "warnings": ["Nothing tests how far the two crystals would react in time, or whether this interface could be grown. Other faces, endings or oxygen contents can give very different values."], "caution": "Some of these results are doubtful; see the notes after them.", "substrate": {"formula": "Cs2S3", "space_group": "Cmc2_1", "lattice_lengths_A": [7.67, 10.953, 7.985], "face": "(110)", "cells_in_the_ending": 1, "outer_planes_before_relaxing": "CsS, S at 1.4 Å, Cs at 2.1 Å, S at 2.4 Å", "on_the_relaxed_bare_face": "each element's outermost atom lies at a depth of 0.0 Å for Cs and 0.0 Å for S", "hse06_gap_eV": 2.42, "r2scan_rvv10_gap_without_spin_orbit_coupling_eV": 1.62, "spin_orbit_coupling_included": true, "bare_ionisation_energy_eV": 3.9, "bare_electron_affinity_eV": 1.48}, "film": {"formula": "Ti9Se2", "space_group": "Pbam", "lattice_lengths_A": [6.796, 15.381, 3.469], "face": "(100)", "cells_in_the_ending": 1, "outer_planes_before_relaxing": "Ti, Ti₂ at 0.8 Å, Ti₂ at 1.2 Å, Ti₂ at 2.0 Å (the cut goes through a plane of Ti₂, and leaves it partly filled, with Ti)", "on_the_relaxed_bare_face": "each element's outermost atom lies at a depth of 0.0 Å for Ti and 2.3 Å for Se", "note": "The lattice lengths are the unstrained crystal's, and the bare levels the strained film's.", "bare_work_function_eV": 3.93}, "fit": "2 cells of Ti₉Se₂(100) on 2 of Cs₂S₃(110), with [001] along [1-10], in 106.8 Å² and 148 atoms; the film is strained by +3.8% and −3.6% in the plane and +0.5% along its normal", "values": {"electron_barrier_eV": 1.52, "hole_barrier_eV": 0.9, "work_of_separation_J_per_m2": 1.7, "shortest_distance_across_A": 2.37, "interface_dipole_eV": 0.93}, "standard_errors": {"work_of_separation_J_per_m2": 0.01, "electron_barrier_eV": 0.13, "hole_barrier_eV": 0.13, "interface_dipole_eV": 0.15}, "definitions": {"electron_barrier_eV": "The substrate's conduction edge less the Fermi level.", "hole_barrier_eV": "The Fermi level less the substrate's valence edge.", "work_of_separation_J_per_m2": "The energy to part the interface into two relaxed slabs, with the film still strained.", "shortest_distance_across_A": "The shortest distance between an atom of the substrate and one of the film.", "interface_dipole_eV": "How far joining raises the film's levels against the substrate's, from where a common vacuum level puts them.", "standard_errors": "Rough allowances for tied endings, a field in a slab, charge in r²SCAN's bands or a semimetal's gap on the k-mesh. They aren't statistical, and leave out the method's own error."}, "search": ["the learned potential PET-MAD, with D3's dispersion, relaxed 48 placings of 3 pairs of endings, and has a work of separation of 1.83 J/m² for this one", "Cs₂S₃ ends, before relaxing and in one cell of its face, in CsS, S at 1.4 Å, Cs at 2.1 Å, S at 2.4 Å", "Ti₉Se₂ ends, before relaxing and in one cell of its face, in Ti, Ti₂ at 0.8 Å, Ti₂ at 1.2 Å, Ti₂ at 2.0 Å (the cut goes through a plane of Ti₂, and leaves it partly filled, with Ti)"], "other_endings": ["in the same DFT with Ti₉Se₂ ending in Ti, TiSe₂ at 0.7 Å, Ti₂ at 1.4 Å, Ti₂ at 2.2 Å (the cut goes through a plane of Ti₂, and leaves it partly filled, with Ti), which ranks 0.03 J/m² behind: electron barrier 1.25 eV, hole barrier 1.17 eV, dipole +1.24 eV and work of separation 1.68 J/m², with a bare work function of 3.97 eV for Ti₉Se₂ and Ti–S nearest across (its joined cell's furthest atom, of S, moved 1.88 Å; less sure, for a rearranged joined cell and the start of a reaction or of mixing)", "another pair of endings ties with the first, in this ranking or in the potential's alone, so its values could have come first"], "bonding": "shortest distance across 2.37 Å (Ti–S, the film's atom first); contacts within 1.17 times their covalent radii and 0.7 Å of both atoms' shortest: Ti–S 8.4 per nm² at 2.37–2.50 Å, Ti–Cs 1.9 per nm² at 3.56–3.87 Å", "structure": {"cell_A": [[6.686, 0.0, 0.0], [0.0, 15.97, 0.0], [0.0, 0.0, 46.08]], "symbols": "Cs S S Cs S S Cs S S Cs Cs S S Cs S S Cs S S Cs Cs S S Cs S S Cs S S Cs Cs S S Cs S S Cs S S Cs Cs S S Cs S S Cs S S Cs Cs S S Cs S S Cs S S Cs Ti Se Ti Se Ti Ti Ti Ti Ti Ti Ti Ti Se Ti Se Ti Ti Ti Ti Ti Ti Ti Ti Se Ti Se Ti Ti Ti Ti Ti Ti Ti Ti Se Ti Se Ti Ti Ti Ti Ti Ti Ti Ti Se Ti Se Ti Ti Ti Ti Ti Ti Ti Ti Se Ti Se Ti Ti Ti Ti Ti Ti Ti Ti Se Ti Se Ti Ti Ti Ti Ti Ti Ti Ti Se Ti Se Ti Ti Ti Ti Ti Ti Ti", "substrate_atoms": 60, "positions_from_the_learned_potential_A": [[0.33, 7.78, 6.78], [3.65, 6.79, 6.83], [2.5, 5.6, 8.07], [3.46, 1.89, 8.64], [0.12, 2.61, 9.03], [1.97, 6.73, 9.75], [5.32, 5.74, 9.91], [6.19, 1.47, 10.67], [4.85, 2.65, 11.76], [1.51, 3.95, 12.06], [2.72, 7.94, 12.91], [6.06, 6.64, 13.21], [4.73, 5.49, 14.32], [5.69, 1.72, 14.99], [2.37, 2.65, 15.3], [4.14, 6.64, 15.95], [0.82, 5.72, 16.26], [1.78, 1.49, 16.93], [0.45, 2.65, 18.04], [3.79, 3.95, 18.34], [5.01, 7.94, 19.19], [1.73, 6.45, 19.67], [0.3, 5.32, 20.68], [1.0, 1.67, 21.45], [4.13, 1.43, 22.62], [6.06, 6.66, 22.01], [2.63, 6.45, 23.09], [4.16, 0.79, 24.67], [2.34, 3.66, 25.29], [5.72, 4.02, 23.85], [0.33, 15.76, 6.78], [3.65, 14.78, 6.83], [2.5, 13.59, 8.07], [3.46, 9.88, 8.64], [0.12, 10.6, 9.03], [1.97, 14.71, 9.75], [5.32, 13.72, 9.91], [6.19, 9.46, 10.67], [4.85, 10.63, 11.76], [1.51, 11.93, 12.06], [2.72, 15.93, 12.91], [6.06, 14.62, 13.21], [4.73, 13.47, 14.32], [5.69, 9.71, 14.99], [2.37, 10.63, 15.3], [4.14, 14.62, 15.95], [0.82, 13.7, 16.26], [1.78, 9.48, 16.93], [0.45, 10.63, 18.04], [3.79, 11.93, 18.34], [5.01, 15.93, 19.19], [1.72, 14.7, 19.51], [0.38, 13.46, 20.54], [1.12, 9.7, 21.29], [4.4, 10.75, 21.27], [6.38, 14.57, 22.15], [3.02, 13.84, 22.69], [4.21, 9.33, 22.78], [2.48, 11.32, 25.59], [6.01, 11.73, 23.96], [0.81, 7.35, 39.3], [0.81, 14.35, 38.88], [5.82, 9.56, 38.79], [0.8, 4.81, 38.72], [0.8, 11.88, 38.27], [5.82, 2.93, 38.12], [5.82, 6.26, 37.3], [0.8, 0.58, 37.57], [0.81, 8.66, 36.93], [5.82, 14.2, 36.94], [5.82, 10.85, 36.32], [0.81, 3.89, 36.13], [0.81, 12.71, 35.66], [5.82, 1.57, 35.64], [0.81, 6.49, 35.29], [0.81, 15.31, 34.92], [5.82, 8.38, 34.71], [5.82, 5.02, 33.96], [0.81, 10.56, 34.04], [0.81, 2.57, 33.6], [5.82, 13.01, 33.69], [5.82, 0.36, 32.92], [0.81, 7.29, 32.7], [0.81, 14.47, 32.3], [5.82, 9.59, 32.12], [0.81, 4.7, 31.93], [0.81, 11.86, 31.57], [5.82, 2.81, 31.36], [5.82, 6.17, 30.53], [0.75, 0.66, 30.69], [0.81, 8.58, 30.09], [5.81, 14.1, 30.39], [5.81, 10.78, 29.47], [0.9, 3.83, 29.35], [0.81, 12.69, 29.05], [5.77, 1.74, 28.61], [0.8, 6.42, 28.46], [0.73, 15.3, 28.28], [5.82, 8.41, 27.93], [5.79, 4.56, 27.61], [0.81, 10.72, 27.25], [0.89, 2.39, 26.74], [5.9, 13.26, 27.22], [5.92, 0.06, 26.11], [4.15, 7.35, 39.3], [4.15, 14.35, 38.88], [2.47, 9.56, 38.79], [4.14, 4.81, 38.72], [4.15, 11.88, 38.27], [2.47, 2.93, 38.12], [2.48, 6.26, 37.3], [4.15, 0.58, 37.57], [4.15, 8.66, 36.93], [2.48, 14.2, 36.94], [2.48, 10.85, 36.32], [4.15, 3.89, 36.13], [4.15, 12.71, 35.66], [2.48, 1.57, 35.64], [4.15, 6.49, 35.29], [4.15, 15.31, 34.92], [2.48, 8.38, 34.71], [2.48, 5.02, 33.96], [4.15, 10.56, 34.04], [4.15, 2.57, 33.6], [2.48, 13.01, 33.69], [2.48, 0.36, 32.92], [4.15, 7.29, 32.7], [4.15, 14.47, 32.3], [2.48, 9.59, 32.12], [4.15, 4.7, 31.93], [4.15, 11.88, 31.55], [2.48, 2.78, 31.4], [2.47, 6.18, 30.52], [4.21, 0.63, 30.66], [4.14, 8.58, 30.09], [2.49, 14.16, 30.36], [2.49, 10.79, 29.47], [4.05, 3.84, 29.35], [4.14, 12.71, 28.96], [2.5, 1.55, 28.7], [4.15, 6.44, 28.46], [4.2, 15.3, 28.15], [2.48, 8.41, 27.95], [2.49, 4.85, 27.36], [4.14, 10.69, 27.22], [4.04, 2.41, 26.6], [2.4, 13.19, 27.14], [2.4, 0.05, 26.2]], "relaxed_positions_A": [[0.33, 7.78, 6.78], [3.65, 6.79, 6.83], [2.5, 5.6, 8.07], [3.46, 1.89, 8.64], [0.12, 2.61, 9.03], [1.97, 6.73, 9.75], [5.32, 5.74, 9.91], [6.19, 1.47, 10.67], [4.85, 2.65, 11.76], [1.51, 3.95, 12.06], [2.72, 7.94, 12.91], [6.06, 6.64, 13.21], [4.73, 5.49, 14.32], [5.69, 1.72, 14.99], [2.37, 2.65, 15.3], [4.14, 6.64, 15.95], [0.82, 5.72, 16.26], [1.78, 1.49, 16.93], [0.45, 2.65, 18.04], [3.79, 3.95, 18.34], [5.01, 7.94, 19.19], [1.78, 6.47, 19.66], [0.32, 5.36, 20.67], [1.03, 1.68, 21.43], [4.18, 1.45, 22.52], [6.09, 6.73, 21.98], [2.66, 6.49, 23.08], [4.19, 0.86, 24.67], [2.31, 3.7, 25.3], [5.75, 4.03, 23.78], [0.33, 15.76, 6.78], [3.65, 14.78, 6.83], [2.5, 13.59, 8.07], [3.46, 9.88, 8.64], [0.12, 10.6, 9.03], [1.97, 14.71, 9.75], [5.32, 13.72, 9.91], [6.19, 9.46, 10.67], [4.85, 10.63, 11.76], [1.51, 11.93, 12.06], [2.72, 15.93, 12.91], [6.06, 14.62, 13.21], [4.73, 13.47, 14.32], [5.69, 9.71, 14.99], [2.37, 10.63, 15.3], [4.14, 14.62, 15.95], [0.82, 13.7, 16.26], [1.78, 9.48, 16.93], [0.45, 10.63, 18.04], [3.79, 11.93, 18.34], [5.01, 15.93, 19.19], [1.75, 14.68, 19.51], [0.4, 13.43, 20.52], [1.14, 9.73, 21.28], [4.42, 10.78, 21.28], [6.34, 14.59, 22.08], [3.01, 13.88, 22.67], [4.24, 9.37, 22.81], [2.48, 11.28, 25.59], [6.04, 11.79, 23.95], [0.81, 7.32, 39.34], [0.81, 14.32, 38.93], [5.82, 9.53, 38.84], [0.8, 4.78, 38.77], [0.8, 11.85, 38.32], [5.82, 2.9, 38.17], [5.82, 6.23, 37.35], [0.81, 0.55, 37.61], [0.81, 8.63, 36.98], [5.82, 14.17, 36.99], [5.83, 10.82, 36.37], [0.81, 3.86, 36.18], [0.81, 12.68, 35.71], [5.82, 1.54, 35.69], [0.81, 6.46, 35.34], [0.81, 15.28, 34.97], [5.82, 8.35, 34.76], [5.82, 4.99, 34.01], [0.81, 10.53, 34.09], [0.81, 2.54, 33.65], [5.83, 12.98, 33.74], [5.82, 0.33, 32.96], [0.81, 7.25, 32.74], [0.81, 14.44, 32.35], [5.82, 9.56, 32.16], [0.81, 4.67, 31.98], [0.82, 11.84, 31.6], [5.82, 2.76, 31.38], [5.82, 6.15, 30.63], [0.76, 0.64, 30.68], [0.8, 8.58, 30.13], [5.81, 14.11, 30.4], [5.82, 10.78, 29.44], [0.85, 3.77, 29.35], [0.81, 12.7, 29.04], [5.75, 1.67, 28.62], [0.81, 6.39, 28.53], [0.74, 15.31, 28.24], [5.83, 8.36, 27.93], [5.78, 4.53, 27.62], [0.84, 10.69, 27.25], [0.89, 2.37, 26.74], [5.87, 13.21, 27.21], [5.96, 0.08, 26.05], [4.15, 7.32, 39.34], [4.15, 14.32, 38.93], [2.48, 9.53, 38.84], [4.15, 4.78, 38.77], [4.15, 11.85, 38.32], [2.48, 2.9, 38.17], [2.48, 6.23, 37.35], [4.15, 0.55, 37.61], [4.15, 8.63, 36.98], [2.48, 14.17, 36.99], [2.48, 10.82, 36.37], [4.15, 3.86, 36.18], [4.15, 12.68, 35.71], [2.48, 1.54, 35.69], [4.15, 6.46, 35.34], [4.15, 15.28, 34.97], [2.48, 8.35, 34.76], [2.48, 4.99, 34.01], [4.16, 10.53, 34.09], [4.15, 2.54, 33.65], [2.48, 12.98, 33.74], [2.48, 0.33, 32.96], [4.15, 7.25, 32.74], [4.15, 14.44, 32.35], [2.48, 9.56, 32.16], [4.15, 4.67, 31.98], [4.14, 11.85, 31.59], [2.48, 2.75, 31.4], [2.48, 6.17, 30.61], [4.2, 0.61, 30.68], [4.16, 8.58, 30.12], [2.49, 14.17, 30.36], [2.48, 10.81, 29.48], [4.09, 3.8, 29.39], [4.15, 12.7, 28.99], [2.52, 1.48, 28.71], [4.16, 6.41, 28.54], [4.2, 15.28, 28.14], [2.48, 8.4, 28.02], [2.51, 4.84, 27.38], [4.13, 10.68, 27.22], [4.03, 2.44, 26.59], [2.43, 13.16, 27.13], [2.46, 0.09, 26.18]], "largest_force_eV_per_A": 0.068}, "notes_on_the_results": {"warnings": ["The joined cell has rearranged, moving an atom of S in Cs₂S₃ by 1.6 Å, and another search could end elsewhere.", "The crystals have begun to react or mix, and the values include that. These atoms have lost at least half of their shortest bonds to their own crystal, and are bonded to the other: 3 S of Cs₂S₃ (from S to Ti)."]}, "run_times": ["structure search with the learned potential PET-MAD and D3 (148 atoms): 509 s on 16 vCPUs (AMD EPYC).", "r²SCAN+rVV10 potentials and edges of a bulk crystal in our DFT code (10 atoms): 7 s on 16 vCPUs (AMD EPYC).", "HSE06 band edges of a bulk crystal in our DFT code (10 atoms): 14 s on 16 vCPUs (AMD EPYC).", "r²SCAN+rVV10 relaxation of a slab in our DFT code, 5 runs (60 to 148 atoms): 136 to 1,367 s each on 16 vCPUs (Intel Xeon).", "r²SCAN+rVV10 single point of a slab in our DFT code, 5 runs (60 to 148 atoms): 109 to 745 s each on 16 vCPUs (Intel Xeon)."]}